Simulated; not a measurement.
{"property": "nucleation of a metal on a surface: a small cluster, flat against heaped", "metal": "Pd", "atoms": 5, "substrate": "TiN(111), with a full layer of O in the places of the next N", "series": ["Pd clusters on TiN(111), with a full layer of O in the places of the next N, by the number of atoms", "Clusters of 5 atoms on TiN(111), with a full layer of O in the places of the next N, by the metal", "Clusters of 5 Pd atoms, by the substrate"], "slab": "The slab was cut from the bulk crystal, with 7 atomic layers, of which 4 are Ti. The lowest 3 are held at the bulk's places. A held layer of O covers its back. Its cell has 108 atoms. The full, ordered layer is an idealised ending.", "method": "Plane-wave PAW DFT, with a dipole correction, a 3×3 k-mesh and 0.15 eV of Gaussian smearing, from which the energies are extrapolated to none. r²SCAN+rVV10 (cutoff 570 eV) chose the structures. RPBE (510 eV) and PBEsol (510 eV) relaxed those again wherever they give a value, with no wider search. All are on r²SCAN+rVV10's lattice. In the DFT code each final energy had a search for lower electronic states with collinear spins, which doesn't try every magnetic order. There is no spin–orbit, zero-point or thermal term, and no vibrations were calculated. The free atom is in each method's lowest state, which needn't be the real atom's.", "search": "The learned potentials PET-MAD-S v1.6.0 and PET-OMat-S v1.0.0 (with D3) and a third one relaxed 470 random, grown and altered starts, and any that split or came within 4.3 Å of its periodic image was dropped. r²SCAN+rVV10 at 450 eV on a 2×2 k-mesh shifted off Γ began to relax 16 of their low structures, and went on with 8, of which 4 had the full settings. A potential also chose some of the relaxations' steps, but every structure here ends on DFT's own forces (at most 0.06 eV/Å, or 0.08 in the other relaxed methods).", "definitions": "A cluster is heaped if an atom sits on top of others, or stands over 1.2 Å above one and clearly further from the slab, so an upright one counts. Any other is called flat, and can be tilted, puckered or even three-dimensional. Either may be a saddle. One under which a bond of the slab has parted counts apart, as reacted. Reactions, alloying and defects weren't searched for. But for their difference, the energies are of the lower of flat and heaped, and a positive binding is a gain.", "known_errors": "This method missed our own marks against measurements. In r²SCAN+rVV10, dimers' binding on metals had a median error of 47% (0.09 eV; always guessing the measured median gives 34%), too strong in 6 of 14, with the right sign in 10 of 11 changes over 0.1 eV. Lone atoms' binding, nearly all on metals, had a median error of 26% (0.53 eV; always guessing the measured median gives 15%), too strong in 21 of 26, with the right sign in 48 of 62 changes over 0.1 eV. Whether the flat cluster of six is the lower gave the observed wetting in 50 of 59 pairs, and wrongly said 'wets' in 9 and 'does not wet' in 0, while guessing that metals alone are wetted gets 50. No nitride, silica or passivated face was among these. A search of twice the effort from another seed, on 25 random pairs of this sort, ended over 0.1 eV lower for 8 of 129 structures and as much higher for 1 (by at most 1.2 eV, or 11% of that one's binding against free atoms). It found 6 forms that the first hadn't, and missed 3. With a denser mesh (and a metal one layer thicker) or a wider sheet, the binding per atom of 12 clusters of four against free atoms moved by at most 0.09 eV (2%). Heaped less flat moved by at most 0.11 eV (10% of its mean size), but for one case whose new search missed the lowest heap, by 2.0 eV.", "doubts": ["Bulk Pd is magnetic in r²SCAN+rVV10 and RPBE, which the real metal isn't."], "energies_eV": {"heaped less flat, for the whole cluster (positive if flat is lower)": {"r²SCAN+rVV10": -1.22, "RPBE": -1.36, "PBEsol": -1.26}, "binding per atom, against lone adatoms": {"r²SCAN+rVV10": 0.8, "RPBE": 0.8, "PBEsol": 0.79}, "binding of the last atom, against a lone adatom": {"r²SCAN+rVV10": 1.07, "RPBE": 0.88, "PBEsol": 1.12}, "energy per atom over the bulk metal": {"r²SCAN+rVV10": 1.82, "RPBE": 1.44, "PBEsol": 1.88}, "binding per atom, against free atoms": {"r²SCAN+rVV10": 2.62, "RPBE": 1.65, "PBEsol": 2.56}, "binding against two clusters, of 3 and 2 atoms": {"r²SCAN+rVV10": 2.68, "RPBE": 2.5, "PBEsol": 2.63}}, "agreement_on_the_sign": {"heaped less flat, for the whole cluster (positive if flat is lower)": "all 3 methods agree", "binding per atom, against lone adatoms": "all 3 methods agree"}, "structures_in_r²SCAN+rVV10": {"surface_cell_ang": [[10.35, 0.0], [-5.17, 8.96]], "flat": {"shape": "planar", "raised_atoms": 0, "distances_between_neighbours_ang": [2.6, 2.6, 2.61, 2.61, 2.62, 2.74, 2.74], "each_atom's_nearest_in_the_slab_ang": ["O 2.11", "O 2.10", "O 2.10", "O 2.09", "O 2.09"], "heights_over_the_clean_slab's_highest_atom_but_H_ang": [2.15, 2.14, 2.14, 2.12, 2.12], "largest_move_of_a_slab_atom_but_H_ang": 0.07, "bader_charge_e": 1.08, "atoms'_Hirshfeld_moments_muB": [0.7, 0.6, 0.6, 0.5, 0.5], "moment_of_the_cell_muB": 3.0, "work_function_eV": 4.51, "binding_within_the_cluster_lifted_off_and_frozen_eV": 8.43, "binding_of_that_frozen_cluster_to_the_slab_eV": 3.45, "distance_to_its_periodic_image_ang": 5.8, "atoms_from_its_middle_ang": ["Pd 0.51 -0.88 0.01", "Pd 0.44 1.86 0.01", "Pd -1.83 0.55 0.01", "Pd 2.69 0.53 -0.01", "Pd -1.81 -2.06 -0.02"], "nearest_slab_atoms_ang": ["O 3.12 0.59 -2.06", "O -2.08 -2.41 -2.06", "O 0.51 2.11 -2.08", "O -2.09 0.61 -2.08", "O 0.53 -0.92 -2.10", "Ti -1.21 -0.90 -3.13", "Ti 1.38 0.59 -3.13"]}, "heaped": {"shape": "three-dimensional", "raised_atoms": 1, "distances_between_neighbours_ang": [2.51, 2.51, 2.51, 2.51, 2.59, 2.59, 2.69, 2.7], "each_atom's_nearest_in_the_slab_ang": ["O 2.20", "O 2.14", "O 2.21", "O 4.38", "O 2.14"], "heights_over_the_clean_slab's_highest_atom_but_H_ang": [2.17, 2.15, 2.16, 4.12, 2.15], "largest_move_of_a_slab_atom_but_H_ang": 0.09, "bader_charge_e": 0.98, "atoms'_Hirshfeld_moments_muB": [0.6, 0.6, 0.6, 0.4, 0.6], "moment_of_the_cell_muB": 3.1, "work_function_eV": 4.42, "binding_within_the_cluster_lifted_off_and_frozen_eV": 10.01, "binding_of_that_frozen_cluster_to_the_slab_eV": 3.1, "distance_to_its_periodic_image_ang": 6.6, "atoms_from_its_middle_ang": ["Pd -1.86 0.00 -0.38", "Pd 0.00 -1.69 -0.40", "Pd 1.85 0.00 -0.39", "Pd 0.00 0.00 1.57", "Pd 0.00 1.69 -0.40"], "nearest_slab_atoms_ang": ["O 0.03 -1.55 -2.53", "O 0.03 1.55 -2.53", "O -2.55 0.00 -2.47", "O 2.64 0.00 -2.46", "Ti 0.90 0.00 -3.53"]}}, "lone_adatom": {"binding_against_the_free_atom_eV": {"r²SCAN+rVV10": 1.83, "RPBE": 0.85, "PBEsol": 1.77}, "in_r²SCAN+rVV10": {"each_atom's_nearest_in_the_slab_ang": ["O 2.31, O 2.35, O 2.35, Ti 2.44"], "heights_over_the_clean_slab's_highest_atom_but_H_ang": [1.52], "largest_move_of_a_slab_atom_but_H_ang": 0.1, "bader_charge_e": 0.39, "atoms'_Hirshfeld_moments_muB": [0.0], "moment_of_the_cell_muB": 0.0, "work_function_eV": 4.83}}, "free_atom's_unpaired_electrons": {"r²SCAN+rVV10": 0.0, "RPBE": 0.0, "PBEsol": 0.0}, "bulk_metal_cohesive_energy_eV": {"r²SCAN+rVV10": 4.44, "RPBE": 3.09, "PBEsol": 4.44}, "clean_slab_in_r²SCAN+rVV10": {"work_function_eV": 5.64}, "other_runs": "Those of the lone adatom, the clean slab and the other references are in this pair's record of two atoms, and each smaller cluster's in its own.", "run_times": ["relaxations with a learned potential, and not DFT, 5 runs (113 atoms): 1 to 22 s each on one shared H100.", "search for a cluster's structures on the learned potential PET-MAD-S v1.6.0 (113 atoms): 755 s on 8 vCPUs (AMD EPYC).", "search for a cluster's structures on the learned potential PET-OMat-S v1.0.0 (113 atoms): 624 s on 8 vCPUs (AMD EPYC).", "r²SCAN+rVV10 points of a first look at a cluster, in the DFT code, 8 runs (113 atoms): 82 to 271 s each on 8 vCPUs (AMD EPYC, AMD EPYC 9755, Intel Xeon).", "r²SCAN+rVV10 points of a first look at a cluster (first steps chosen on PET-MAD-S v1.6.0, corrected to them), in the DFT code, 4 runs (113 atoms): 115 to 120 s each on 8 vCPUs (AMD EPYC, AMD EPYC 9755).", "r²SCAN+rVV10 points of a first look at a cluster (first steps chosen on PET-OMat-S v1.0.0, corrected to them), in the DFT code, 4 runs (113 atoms): 106 to 142 s each on 8 vCPUs (AMD EPYC, AMD EPYC 9755).", "r²SCAN+rVV10 points that relax a cluster (first steps chosen on PET-MAD-S v1.6.0, corrected to them), in the DFT code, 2 runs (113 atoms): 90 to 124 s each on 8 vCPUs (AMD EPYC).", "r²SCAN+rVV10 points that relax a cluster (first steps chosen on PET-OMat-S v1.0.0, corrected to them), in the DFT code (113 atoms): 1,030 s on 8 vCPUs (Intel Xeon).", "r²SCAN+rVV10 points that relax a cluster, with the search for lower states, in the DFT code, 3 runs (113 atoms): 800 to 6,029 s each on 32 vCPUs (AMD EPYC).", "r²SCAN+rVV10 points that relax a cluster, with the search for lower states (first steps chosen on PET-MAD-S v1.6.0, corrected to them), in the DFT code, 2 runs (113 atoms): 1,733 to 1,924 s each on 32 vCPUs (Intel Xeon).", "RPBE points that relax a cluster, with the search for lower states (first steps chosen on PET-MAD-S v1.6.0, corrected to them), in the DFT code (113 atoms): 537 s on 32 vCPUs (AMD EPYC).", "PBEsol points that relax a cluster, with the search for lower states (first steps chosen on PET-MAD-S v1.6.0, corrected to them), in the DFT code (113 atoms): 1,156 s on 32 vCPUs (Intel Xeon).", "r²SCAN+rVV10 single points of a cluster lifted off its slab, with the search for lower states, in the DFT code, 2 runs (5 atoms): 153 to 242 s each on 8 vCPUs (AMD EPYC 9755, Intel Xeon).", "RPBE points that relax a cluster, with the search for lower states, in the DFT code (113 atoms): 1,038 s on 32 vCPUs (Intel Xeon).", "PBEsol points that relax a cluster, with the search for lower states, in the DFT code (113 atoms): 626 s on 32 vCPUs (AMD EPYC)."]}